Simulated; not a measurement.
{"formula": "NiGaCr4Se8", "space_group": "F-43m", "property": "orbital make-up of the electronic states", "method": {"name": "r²SCAN, with Löwdin's projections of the states", "program": "our DFT code", "known_error": "In our tests on 61 crystals, our DFT code and VASP agreed within 0.05 eV on a centre and 1 point on a share nine times in ten, but another choice of orbitals often changes a share by 10 to 60% of itself, and typically moves a centre by 0.1 eV, or by 0.3 for an early metal's d and 0.7 for a metal's p."}, "notes": ["Our DFT code projects the states on free atoms' orbitals, made orthogonal by Löwdin's method, and our own script averages over energy, so counts and shares are approximate.", "A shell's centre is the mean energy of the middle 80% of its filled states, over all its element's atoms, and its marks are the means around their 10% and 90% points. Its count includes its share of the bonds, so a formally empty shell has one too.", "Energies are from the valence-band top, and states are counted down to −12 eV, or −17 for Ga 4s, Ga 4p, Cr 3d and Se 4p. A shell may have gaps between its marks, so its centre is a mean and needn't be a level. Weight in a distant band can pull a mark far out, and the centre too.", "The shares of the highest filled and the lowest empty state are means over any states that are degenerate with them. Those within 0.3 eV can differ, since a flatter band nearby can outweigh that state.", "The rest of the states lies in shells that aren't named, such as most elements' outer s, or in no orbital, as between the atoms. Most metals' empty p shells aren't projected on, so their neighbours' counts and shares take in part of that weight.", "These states are calculated without spin–orbit coupling, which would split Se 4p.", "The remaining notes are on the crystal's structure and ground state.", "r²SCAN's large moments can open a gap in a chalcogenide or pnictide of Fe, Co or Ni that is really a metal, as FeSe is, though a real gap may also be over twice as wide.", "r²SCAN can choose the wrong magnetic order, or give one to a crystal that really has none."], "caution": "The crystal's structure or ground state is in some doubt; see the notes after the results.", "values": {"filled_shells": {"Ni 3d": {"electrons_per_atom": 8.7, "centre_eV": -1.62, "lower_mark_eV": -3.8, "upper_mark_eV": -0.3}, "Ga 4s": {"electrons_per_atom": 1.1, "centre_eV": -8.11, "lower_mark_eV": -14.2, "upper_mark_eV": -4.2}, "Ga 4p": {"electrons_per_atom": 1.7, "centre_eV": null, "lower_mark_eV": null, "upper_mark_eV": -2.2}, "Cr 3d": {"electrons_per_atom": 4.7, "centre_eV": -2.52, "lower_mark_eV": -5.0, "upper_mark_eV": -1.2}, "Se 4p": {"electrons_per_atom": 4.6, "centre_eV": -3.49, "lower_mark_eV": -5.6, "upper_mark_eV": -1.4}}, "shares_within_0.3_eV_of_the_valence_band_top_percent": {"Ni 3d": 51, "Se 4p": 26, "Cr 3d": 16, "Ga 4p": 1, "the rest": 6}, "shares_within_0.3_eV_of_the_conduction_band_bottom_percent": {"Cr 3d": 43, "Se 4p": 17, "Ni 3d": 13, "Ga 4s": 13, "Ga 4p": 2, "the rest": 12}, "shares_of_the_highest_filled_state_percent": {"Se 4p": 49, "Ni 3d": 32, "Cr 3d": 12, "the rest": 6}, "shares_of_the_lowest_empty_state_percent": {"Cr 3d": 51, "Ga 4s": 13, "Se 4p": 12, "Ni 3d": 11, "Ga 4p": 1, "the rest": 12}}, "structure": {"cell": {"a": 10.452}, "sites": [["Ni", "4a", 0, 0, 0], ["Ga", "4c", 0.25, 0.25, 0.25], ["Cr", "16e", 0.6301, 0.6301, 0.6301], ["Se", "16e", 0.3843, 0.3843, 0.3843], ["Se", "16e", 0.8699, 0.8699, 0.8699]], "relaxed_in": "r²SCAN", "starting_structure": "a guess, made by putting other elements into another crystal's structure, and relaxing or resizing it with learned potentials"}, "ground_state": {"method": "r²SCAN", "program": "our DFT code", "energy_above_hull_meV_per_atom": 1, "magnetic_order": "antiferromagnetic"}, "notes_on_the_results": {"notes": ["Part of Ga 4p lies far down, among the s bands, which pull its lower mark down to −13.8 eV, and can pull its centre too, which comes out at −6.71 eV, so neither is given as a value.", "The remaining notes are on the crystal's structure and ground state.", "In its magnetic order, a distortion strains the crystal by up to 1.8% and shifts atoms by up to 0.07 Å, which is averaged out in the structure that is given."]}, "run_times": {"this_property": ["Our DFT code, r²SCAN single point with density of states (28 atoms, 48 k-points, 384-point k-mesh for the density of states, spin-polarised): 5.8 min on 16 vCPUs (AMD EPYC)."]}}